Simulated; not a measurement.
{"series": "Diffusion of Bi along the Σ3 (111)[1-10] symmetric tilt boundary of metals", "what_changes": "the host", "about": "These values are gathered from the members' own records, and the series may have further members that aren't given here. A pair of members is compared in the methods that have both. The methods disagree on it if two put it in opposite orders, each by more than any stated margin, and it's otherwise too close to tell if one is within that margin. Signs are counted likewise. A percentage is null where the mean size is within the margin. Agreement between methods doesn't show that they're right.", "quantities": [{"quantity": "activation energy in the easiest direction, in eV", "methods_and_checks": ["r²SCAN forms and saddles in the DFT code, from a learned potential's search, with the other methods as single points on those structures, scaled to their own lattices. They're at 0 K, with one defect in a small periodic cell. Each activation energy counts from the lowest state in its own cell, so a boundary that binds the mover can have a higher one than the crystal and still carry more. H, B, C, N and O were made to travel only as interstitials. This sort missed its lab check, of activation energies in metals. Differences between guests in one metal were off by 0.41 eV, or 148% of their measured size. Differences between metals' self-diffusion were off by 0.50 eV, or 54% of their measured size. Most guests' measurements are of the triple product, which includes segregation, and were compared with the route's top over the guest in the perfect crystal. The median of three of our higher-energy boundaries stood for a polycrystal. Each was taken in its easiest direction, though a real polycrystal needs the harder ones too."], "members": [{"member": "Cu (fcc)", "r²SCAN": 1.41, "PBEsol": 1.51, "RPBE": 1.21}, {"member": "Mo (bcc)", "note": "For Bi in place of Mo, with one Mo vacancy, at the boundary: its highest hop along [1-10] moves 5 atoms at once, by 7.2 Å in all, in a cell only 8.9 Å wide, so its barrier may depend on that width. ", "r²SCAN": 2.28, "PBEsol": 2.08, "RPBE": 2.07}], "agreement": {"margin": 0.05, "all methods": {"on_each_member's_sign": {"agree": 2, "disagree": 0}, "on_each_pair's_order": {"agree": 1, "disagree": 0}}, "PBEsol against r²SCAN": {"on_each_member's_sign": {"agree": 2, "disagree": 0}, "on_each_pair's_order": {"agree": 1, "disagree": 0}, "mean_difference": -0.05, "mean_absolute_difference_as_percent_of_the_mean_size": 8.1, "mean_absolute_difference_in_changes_between_members_as_percent_of_their_mean_size": 34.5}, "RPBE against r²SCAN": {"on_each_member's_sign": {"agree": 2, "disagree": 0}, "on_each_pair's_order": {"agree": 1, "disagree": 0}, "mean_difference": -0.205, "mean_absolute_difference_as_percent_of_the_mean_size": 11.1, "mean_absolute_difference_in_changes_between_members_as_percent_of_their_mean_size": 1.1}}}, {"quantity": "segregation energy of the lowest state, in eV (negative where it's bound)", "methods_and_checks": ["r²SCAN forms and saddles in the DFT code, from a learned potential's search, with the other methods as single points on those structures, scaled to their own lattices. They're at 0 K, with one defect in a small periodic cell. Each activation energy counts from the lowest state in its own cell, so a boundary that binds the mover can have a higher one than the crystal and still carry more. H, B, C, N and O were made to travel only as interstitials. This sort missed its lab check, of activation energies in metals. Differences between guests in one metal were off by 0.41 eV, or 148% of their measured size. Differences between metals' self-diffusion were off by 0.50 eV, or 54% of their measured size. Most guests' measurements are of the triple product, which includes segregation, and were compared with the route's top over the guest in the perfect crystal. The median of three of our higher-energy boundaries stood for a polycrystal. Each was taken in its easiest direction, though a real polycrystal needs the harder ones too."], "members": [{"member": "Cu (fcc)", "r²SCAN": 0.03, "RPBE": 0.03}, {"member": "Mo (bcc)", "note": "For Bi in place of Mo, with one Mo vacancy, at the boundary: its highest hop along [1-10] moves 5 atoms at once, by 7.2 Å in all, in a cell only 8.9 Å wide, so its barrier may depend on that width. ", "r²SCAN": -1.76, "PBEsol": -1.58, "RPBE": -1.63}]}, {"quantity": "activation energy in the easiest direction less the perfect crystal's, in eV", "methods_and_checks": ["r²SCAN forms and saddles in the DFT code, from a learned potential's search, with the other methods as single points on those structures, scaled to their own lattices. They're at 0 K, with one defect in a small periodic cell. Each activation energy counts from the lowest state in its own cell, so a boundary that binds the mover can have a higher one than the crystal and still carry more. H, B, C, N and O were made to travel only as interstitials. This sort missed its lab check, of activation energies in metals. Differences between guests in one metal were off by 0.41 eV, or 148% of their measured size. Differences between metals' self-diffusion were off by 0.50 eV, or 54% of their measured size. Most guests' measurements are of the triple product, which includes segregation, and were compared with the route's top over the guest in the perfect crystal. The median of three of our higher-energy boundaries stood for a polycrystal. Each was taken in its easiest direction, though a real polycrystal needs the harder ones too."], "members": [{"member": "Cu (fcc)", "r²SCAN": -0.05, "PBEsol": -0.05, "RPBE": -0.05}, {"member": "Mo (bcc)", "note": "For Bi in place of Mo, with one Mo vacancy, at the boundary: its highest hop along [1-10] moves 5 atoms at once, by 7.2 Å in all, in a cell only 8.9 Å wide, so its barrier may depend on that width. ", "r²SCAN": -1.68, "PBEsol": -1.73, "RPBE": -1.47}], "agreement": {"margin": 0.05, "all methods": {"on_each_member's_sign": {"agree": 1, "disagree": 0, "too_close_to_tell": 1}, "on_each_pair's_order": {"agree": 1, "disagree": 0}}, "PBEsol against r²SCAN": {"on_each_member's_sign": {"agree": 1, "disagree": 0, "too_close_to_tell": 1}, "on_each_pair's_order": {"agree": 1, "disagree": 0}, "mean_difference": -0.025, "mean_absolute_difference_as_percent_of_the_mean_size": 2.9, "mean_absolute_difference_in_changes_between_members_as_percent_of_their_mean_size": 3.1}, "RPBE against r²SCAN": {"on_each_member's_sign": {"agree": 1, "disagree": 0, "too_close_to_tell": 1}, "on_each_pair's_order": {"agree": 1, "disagree": 0}, "mean_difference": 0.105, "mean_absolute_difference_as_percent_of_the_mean_size": 12.1, "mean_absolute_difference_in_changes_between_members_as_percent_of_their_mean_size": 12.9}}}, {"quantity": "activation energy of that mover's dilute flux in the easiest direction less the perfect crystal's, in eV (with the segregation energy counted)", "methods_and_checks": ["r²SCAN forms and saddles in the DFT code, from a learned potential's search, with the other methods as single points on those structures, scaled to their own lattices. They're at 0 K, with one defect in a small periodic cell. Each activation energy counts from the lowest state in its own cell, so a boundary that binds the mover can have a higher one than the crystal and still carry more. H, B, C, N and O were made to travel only as interstitials. This sort missed its lab check, of activation energies in metals. Differences between guests in one metal were off by 0.41 eV, or 148% of their measured size. Differences between metals' self-diffusion were off by 0.50 eV, or 54% of their measured size. Most guests' measurements are of the triple product, which includes segregation, and were compared with the route's top over the guest in the perfect crystal. The median of three of our higher-energy boundaries stood for a polycrystal. Each was taken in its easiest direction, though a real polycrystal needs the harder ones too."], "members": [{"member": "Cu (fcc)"}, {"member": "Mo (bcc)", "note": "For Bi in place of Mo, with one Mo vacancy, at the boundary: its highest hop along [1-10] moves 5 atoms at once, by 7.2 Å in all, in a cell only 8.9 Å wide, so its barrier may depend on that width. ", "r²SCAN": -3.44, "PBEsol": -3.3, "RPBE": -3.1}]}]}